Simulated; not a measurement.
{"formula": "Ag2ZnGeSe4", "space_group": "I-4", "property": "surface energy and band edges", "of": {"face": "(1 0 3)", "terminations": ["half a plane of Se, with Ge at 0.48 Å beneath it as cut", "half a plane of Se, with Ag at 0.30 Å and Se at 0.73 Å beneath it as cut"]}, "method": {"name": "r²SCAN on a slab", "program": "dft"}, "notes": ["The cut leaves half of one plane on each side, and a face that ends in a whole plane can have very different values.", "The cut breaks 4.7 Ag–Se (2.63 to 2.67 Å), 2.4 Ge–Se (2.38 Å) and 2.4 Zn–Se (2.45 Å) bonds per nm², for the two new faces together.", "The slab's two sides differ, so its energy and stress are their means, and any pair of numbers is in the order of the terminations.", "The slab is bare and stoichiometric. A learned potential (PET-OMat) chose its cut.", "The remaining notes are on the crystal's structure and ground state.", "r²SCAN puts Cu's and Ag's filled d levels too high, so such a compound's gap is typically 0.6 to 1.1 eV too narrow, and can close."], "caution": "Some of these results are doubtful; see the notes after them.", "values": {"mean_surface_energy_J_per_m2": null, "ionisation_energy_eV": null, "electron_affinity_eV": null}, "structure": {"cell": {"a": 6.005, "c": 11.012}, "sites": [["Ag", "2a", 0, 0, 0], ["Ag", "2c", 0, 0.5, 0.25], ["Zn", "2b", 0, 0, 0.5], ["Ge", "2d", 0, 0.5, 0.75], ["Se", "8g", 0.2171, 0.2576, 0.6261]], "relaxed_in": "r²SCAN", "starting_structure": "a guess, made by putting other elements into another crystal's structure, and relaxing or resizing it with learned potentials", "slab": {"atoms": 96, "thickness_A": 18.8, "surface_cell": {"a": 10.98, "b": 12.01, "gamma": 74.1}}}, "ground_state": {"method": "r²SCAN", "program": "dft", "energy_above_hull_meV_per_atom": 0, "magnetic_order": "none"}, "notes_on_the_results": {"notes": ["As cut, the slab has an electric field inside, from a polar cut or from charge that passes between its sides, and it wasn't relaxed. Another termination of this face needn't have one. Such a field tilts a slab's levels, and makes its energy depend on its thickness. So its figures are unreliable, and none is given as a value."], "on_the_method": {"known_error": "None applies, since it gives no value."}}, "run_times": {"this_property": ["The learned potential PET-OMat, first guess at the structure, which DFT may not use (8 atoms): 11 s on 4 vCPUs (Intel Xeon).", "The learned potential PET-OMat, screening and relaxations of candidate slabs, 5 runs (at most 128 atoms): from 45 s (1 face) to 4.0 min (14 faces) on 16 vCPUs (Intel Xeon), summing to 7.4 min.", "r²SCAN single point, 28 runs: from 26 s (16 atoms, 99 k-points) to 8.6 min (96 atoms, 25 k-points, cell with vacuum) on 16 vCPUs (AMD EPYC), summing to 58 min.", "r²SCAN single point, 6 runs: from 26 s (8 atoms, 200 k-points) to 36 s (8 atoms, 175 k-points) on 4 vCPUs (AMD EPYC), summing to 3.2 min.", "r²SCAN relaxation in a fixed cell, 3 runs (cell with vacuum): from 77 s (32 atoms, 12 k-points, 7 steps) to 3.1 min (48 atoms, 12 k-points, 10 steps) on 16 vCPUs (AMD EPYC), summing to 5.9 min.", "r²SCAN single point with band energies (48 atoms, 20 k-points, bands at 20 k-points, cell with vacuum): 2.5 min on 16 vCPUs (AMD EPYC).", "r²SCAN single point with band energies, 2 runs (8 atoms, bands at 1 k-point): 9 s (75 k-points) and 10 s (5×5×5 k-mesh) on 4 vCPUs (AMD EPYC).", "HSE06 single point with band energies (8 atoms, 75 k-points, bands at 2 k-points): 37 s on 16 vCPUs (AMD EPYC).", "Together these used 20 vCPU-hours.", "These runs were for 9 cuts of its faces together."]}}